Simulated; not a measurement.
{"property": "segregation of a dopant, solute or vacancy to a planar fault", "host": "Ru", "host_structure": "fcc", "fault": "intrinsic stacking fault on (1 1 1)", "guest": "interstitial O", "series": ["Interstitials at the intrinsic stacking fault on (1 1 1) in fcc Ru"], "definition": "A segregation energy is that of the cell with the guest at a site, less that with it at the reference, 10.9 Å from the fault's middle. A negative one means that the fault binds the guest.", "method": "r²SCAN in VASP 6.6.1, with plane waves and PAW, in a fixed periodic cell of 132 sites, in which the faults lie 24 Å apart and the guest 9.3 Å from its images. The learned potential PET-MAD, which knows no charge, relaxed 12 starts, in the empty spheres near the fault and far from it. r²SCAN relaxed every atom from 6 starts, among them the potential's lowest forms, with no shake to break a start's symmetry. It took the PAW files Ru and O, and our own optimiser moved the atoms. Any Bader charges are critic2's, on VASP's grid, and any moments are within the PAW spheres. The plane waves had a cutoff of 500 eV, with Gaussian smearing of 0.2 eV, and energies are taken to zero width. It was relaxed on 4×4×1 k-points, and its energy is on 7×7×2. Each final structure was run with and without spin, on the coarser mesh, and the lower state kept. PBEsol and RPBE repeated the main sites as single points on r²SCAN's structures, at 500 and 500 eV. The structures were scaled by 0.993 for PBEsol and 1.009 for RPBE, which brings the pure host to that functional's own volume. There is no spin–orbit coupling, and no vibration or temperature. Neighbours are listed out to 3.27 Å, or to 1.22 times the nearest one's distance if that is more. The clean fault's and the perfect crystal's values are from smaller cells, with their own meshes and cutoffs.", "known_errors": "These segregation energies haven't been checked against measurements. Wider or longer cells, or denser k-meshes, moved the energies of ten substitutional solutes in nonmagnetic elemental metals by 0.005 eV (5%) on average, and at most by 0.02. Larger cells weren't tried in compounds. A search with three times the starts and no symmetry changed one of 13 cases drawn at random, none of them an interstitial, by over 0.01 eV. That was Ni in TiN, by 0.06, which can leave its site in several directions. A metal's expansion is an estimate, corrected by the finer mesh's stress and a guessed stiffness, and can differ by 0.05 Å from its relaxed structure's. Any checks and tests that are quoted were made in another program, our DFT code, on like cells. On six nonmagnetic solutes in metals, the two programs' segregation energies differed on average by 0.005 eV (6%) in r²SCAN, and 0.006 (9%) in PBEsol and RPBE.", "segregation_energy_on_the_lowest_site_found_in_the_fault's_own_layers_eV": {"r2SCAN": 0.438, "PBEsol": 0.492, "RPBE": 0.35}, "agreement": "The methods agree on the sign. They span 0.142, or 33% of their mean size.", "lowest_site_near_the_fault": {"height_ang": -4.84, "segregation_energy_eV": {"r2SCAN": 0.171, "PBEsol": 0.232, "RPBE": 0.107}}, "sites": [{"height_ang": -1.79, "segregation_energy_eV": {"r2SCAN": 0.944}, "r2SCAN": {"neighbours_ang": "1 Ru at 1.877, 3 Ru at 1.912, 1 Ru at 2.910, 6 Ru at 3.069, 3 Ru at 3.180", "bader_charge_e": -0.9, "segregation_on_the_coarser_mesh_eV": 1.0}}, {"height_ang": -2.38, "segregation_energy_eV": {"r2SCAN": 0.886}, "r2SCAN": {"neighbours_ang": "3 Ru at 1.975, 3 Ru at 2.156, 1 Ru at 3.113, 3 Ru at 3.240", "bader_charge_e": -1.0, "segregation_on_the_coarser_mesh_eV": 0.979}}, {"height_ang": -2.7, "segregation_energy_eV": {"r2SCAN": 0.438, "PBEsol": 0.492, "RPBE": 0.35}, "r2SCAN": {"neighbours_ang": "4 Ru at 1.921, 3 Ru at 3.134, 6 Ru at 3.152, 3 Ru at 3.163", "bader_charge_e": -0.9, "segregation_on_the_coarser_mesh_eV": 0.514}}, {"height_ang": -4.84, "segregation_energy_eV": {"r2SCAN": 0.171, "PBEsol": 0.232, "RPBE": 0.107}, "r2SCAN": {"neighbours_ang": "1 Ru at 1.917, 3 Ru at 1.922, 3 Ru at 3.145, 6 Ru at 3.151, 3 Ru at 3.196", "bader_charge_e": -0.9, "segregation_on_the_coarser_mesh_eV": 0.207}}, {"height_ang": -10.36, "segregation_energy_eV": {"r2SCAN": 0.215}, "r2SCAN": {"neighbours_ang": "4 Ru at 1.921, 3 Ru at 3.140, 6 Ru at 3.147, 3 Ru at 3.198", "bader_charge_e": -0.9, "segregation_on_the_coarser_mesh_eV": 0.209}}, {"height_ang": -10.88, "role": "the reference", "stands_at_eV": 0.0, "r2SCAN": {"neighbours_ang": "6 Ru at 2.058", "bader_charge_e": -1.0}}], "relaxation_volume_at_the_reference_from_the_cell's_pressure_r2SCAN_ang3": 8.9, "clean_fault_r2SCAN": {"energy_mJ_per_m2": -605, "expansion_along_the_normal_ang": -0.1, "volume_for_each_site_ang3": 13.51}, "perfect_crystal_r2SCAN": {"space_group": "Fm-3m (225)", "unstrained_cell_to_which_the_indices_refer": {"a_ang": 3.786, "b_ang": 3.786, "c_ang": 3.786, "alpha": 90.0, "beta": 90.0, "gamma": 90.0}, "bulk_modulus_at_fixed_shape_and_sites_GPa": 333}, "structures_r2SCAN": {"about": "The atoms are those nearest the guest, in Å from it, with z along the fault's normal.", "cell_ang": [[8.031, -4.637, 0.0], [0.0, 9.273, 0.0], [0.0, 0.0, 23.945]], "at_a_height_of_-2.7_ang": ["O 0.000 0.000 0.000", "Ru 1.566 0.904 -0.644", "Ru 0.000 -1.808 -0.644", "Ru -1.566 0.904 -0.644", "Ru 0.000 0.000 1.924", "Ru -2.678 -1.546 -0.510", "Ru 2.678 -1.546 -0.510", "Ru 0.000 3.092 -0.510", "Ru 1.347 2.316 1.661", "Ru 2.679 0.008 1.661", "Ru -1.332 -2.324 1.661", "Ru 1.332 -2.324 1.661", "Ru -2.679 0.008 1.661", "Ru -1.347 2.316 1.661", "Ru -1.338 -0.773 -2.759", "Ru 0.000 1.545 -2.759", "Ru 1.338 -0.773 -2.759", "Ru 1.375 0.794 3.822", "Ru 0.000 -1.587 3.822", "Ru -1.375 0.794 3.822", "Ru 1.316 -3.905 -0.515", "Ru -2.724 3.092 -0.515", "Ru 2.697 1.557 -2.760", "Ru 0.000 -3.115 -2.760", "Ru -2.697 1.557 -2.760", "Ru -2.680 -1.547 3.777", "Ru 2.680 -1.547 3.777", "Ru 0.000 3.095 3.777", "Ru 0.000 0.000 -4.910", "Ru -4.007 -2.313 1.657"], "at_the_reference": ["O 0.000 0.000 0.000", "Ru 1.452 0.839 1.190", "Ru 0.000 -1.677 1.190", "Ru -1.452 0.839 1.190", "Ru -1.450 -0.837 -1.199", "Ru 0.000 1.674 -1.199", "Ru 1.450 -0.837 -1.199", "Ru -2.708 -1.563 1.108", "Ru 2.708 -1.563 1.108", "Ru 0.000 3.127 1.108", "Ru 2.707 1.563 -1.117", "Ru 0.000 -3.125 -1.117", "Ru -2.707 1.563 -1.117", "Ru 0.000 0.000 -3.339", "Ru 0.000 0.000 3.340", "Ru 2.671 3.080 1.080", "Ru 4.003 0.774 1.080", "Ru -1.331 -3.853 1.080", "Ru 1.331 -3.853 1.080", "Ru -4.003 0.774 1.080", "Ru -2.671 3.080 1.080", "Ru 4.005 -0.772 -1.089", "Ru -2.671 -3.082 -1.089", "Ru -1.333 3.854 -1.089", "Ru 1.333 3.854 -1.089", "Ru 2.671 -3.082 -1.089", "Ru -4.005 -0.772 -1.089", "Ru 1.324 2.325 3.285", "Ru 2.675 -0.016 3.285", "Ru -1.352 -2.309 3.285"]}, "run_times": ["r²SCAN relaxation of the perfect crystal, in VASP (1 atoms): 294 s on 16 vCPUs (AMD EPYC).", "r²SCAN relaxation of a fault, with single points of it and of the perfect crystal, in VASP (11 atoms): 1,839 s on 32 vCPUs (AMD EPYC).", "a search of a guest's sites and forms on the learned potential PET-MAD (132 atoms): 82 s on 16 vCPUs (AMD EPYC).", "r²SCAN runs of the wide cell without a guest, in VASP, 2 runs (132 atoms): 5,930 to 8,462 s each on 32 vCPUs (AMD EPYC).", "r²SCAN relaxation and single point of a guest at one site, in VASP, 6 runs (133 atoms): 13,831 to 30,539 s each on 32 vCPUs (AMD EPYC, Intel Xeon).", "PBEsol search for the perfect crystal's volume, in VASP (1 atoms): 49 s on 16 vCPUs (AMD EPYC).", "PBEsol single points on r²SCAN's structures, in VASP, 3 runs (133 atoms): 4,789 to 10,069 s each on 32 vCPUs (AMD EPYC, Intel Xeon).", "RPBE search for the perfect crystal's volume, in VASP (1 atoms): 65 s on 16 vCPUs (AMD EPYC).", "RPBE single points on r²SCAN's structures, in VASP, 3 runs (133 atoms): 5,866 to 9,765 s each on 32 vCPUs (AMD EPYC, Intel Xeon)."]}